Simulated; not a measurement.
{"formula": "Ca6CrN5", "space_group": "P6_3/mcm", "property": "altermagnetism and spin splitting", "method": {"name": "r²SCAN", "program": "dft", "known_error": "Its classing of a given order agreed with a second analysis for all 137 antiferromagnets in our tests, so it is as sure as the calculated order and structure."}, "notes": ["The remaining notes are on the crystal's structure and ground state.", "r²SCAN can choose the wrong magnetic order, or give one to a crystal that really has none."], "caution": "The crystal's structure or ground state is in some doubt; see the notes after the results.", "structure": {"cell": {"a": 6.223, "c": 12.244}, "sites": [["Ca", "12k", 0.3975, 0, 0.1186], ["Cr", "2a", 0, 0, 0.25], ["N", "4d", "1/3", "2/3", 0], ["N", "6g", 0.7142, 0, 0.25]], "relaxed_in": "r²SCAN", "starting_structure": "a guess, made by putting other elements into another crystal's structure, and relaxing or resizing it with learned potentials"}, "values": {"is_altermagnet": false, "largest_spin_moment_within_a_sphere_μB": 0.77}, "ground_state": {"method": "r²SCAN", "program": "dft", "energy_above_hull_meV_per_atom": 18, "magnetic_order": "antiferromagnetic"}, "notes_on_the_results": {"notes": ["In the calculated order, spins are opposed in all of the Cr–Cr pairs at 6.12 Å and in 2/3 at 6.22 Å. The real crystal's pattern can be another.", "It isn't an altermagnet, since a translation takes one spin's atoms to the other's, which makes the two spins' bands the same at every k-point. None of the orders that were searched is one.", "The remaining notes are on the crystal's structure and ground state.", "A distortion to a lower symmetry strains the crystal by up to 0.6% and shifts atoms by up to 0.09 Å, which is averaged out in the structure that is given.", "Without a U, the gap in r²SCAN of a compound with moments on an open d shell can be several times too narrow."]}}